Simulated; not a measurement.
{"reaction": "MoO2I2 + SiH(CH3)3 → MoH(O)2I + SiI(CH3)3", "what": "Exchange of ligands in the gas: I on Mo changes places with H on the Si of SiH(CH3)3.", "about": "One reaction of two uncharged molecules in the gas. The first is a precursor for atomic layer or chemical vapour deposition, a fragment of one or the product of its earlier exchanges, and the other a co-reactant, etchant, by-product or radical that it may meet. Such reactions run where doses overlap, and are only analogues of those on a surface. The reaction was listed by rule, so the same pair may react faster in another way, and its molecules may never have been made. Each is taken as a monomer, though some, such as BH3 and many of Al's, dimerise. Formulas show which atoms are joined, and no multiple bonds.", "method": {"program": "PySCF 2.15.1, in Gaussian basis sets with density fitting. Elements beyond Kr have scalar-relativistic core potentials, and lighter ones no relativity.", "search": "The learned potential OrbMol-v2 searched each molecule's shapes, conformers and spins. It sought the path from random guesses with the bonds half made, and by drawing the free molecules together, and followed each saddle down on both sides. Isomers of one complex are taken to interconvert freely.", "structures": "The lowest few forms of each molecule and the lowest path's saddles were relaxed in ωB97X-D3(BJ), in def2-TZVP with def2-SVP on C and H. So were that path's intermediates, and the reactants' complex and the deepest one where the potential binds them by over 34 kJ/mol, in one whole spin. That functional also gave the harmonic vibrations (by finite differences), the dipoles, the Mayer bond orders and the Hirshfeld charges, whose free atoms are spherical, spin-restricted Hartree–Fock ones.", "energies": "Single points on those structures in def2-TZVPD, with no counterpoise correction. ωB97M-V is the main method, and each molecule has the spin that is lowest in it. Open shells are unrestricted, and so is a singlet saddle, pair's complex or molecule with a partly filled d shell, where ωB97X-D3(BJ) finds that lower. Those states were tested for stability only in that functional, from which the others start. The d⁰ molecules of Cr, Ru and Os were tested too, unless a doubt says otherwise, but are taken as open shells only where all four functionals prefer that by 8 kJ/mol or more, since exact exchange favours it. Other singlet molecules are restricted and untested. r²SCAN has no exact exchange, and usually puts barriers too low. Spin–orbit coupling is left out, but for the levels of free O, OH and halogen atoms, which are from separate first-order PBE0 runs in our DFT code.", "CCSD(T)": "On restricted Hartree–Fock orbitals with a frozen core, in def2-TZVPP, plus MP2's change on going to def2-QZVPP. It isn't extrapolated to a complete basis. Transition metals' outer s and p shells, and the d shells of Ga to Br and In to I, are correlated in these valence bases with no counterpoise correction, which overbinds their saddles and complexes (by up to 26 kJ/mol, or 39%, in a few tests in MP2).", "thermal_terms": "Ideal gases at 1 bar, of rigid rotors with unscaled harmonic vibrations, each in one conformer. The entropy of modes under about 100 cm⁻¹ is damped by Grimme's formula. All the methods share these terms.", "rates": "Transition-state theory from the free reactants over each saddle, with Eckart's tunnelling. That is in series with their meeting, as hard spheres 5 Å across, and with the products' parting, by detailed balance with such a meeting (or for a single product, with its falling apart at kT/h). They're forward rates, in the limit of high pressure, with any complex in a steady state. An error of 10 kJ/mol changes one eightfold at 300 °C. The shared entropies' error can be tenfold too, and isn't in the spread."}, "known_errors": ["Against measurements on small molecules, ωB97M-V missed three of our five marks. Its reaction enthalpies are off by 7 kJ/mol on average (8%) in 27 cases with no transition metal, which passed, and by 20 (24%) in 14 with one, which missed. Its 16 rates of abstraction are off threefold on average, which passed. Its 12 other rates are off twentyfold, and their changes between like cases by 106%, which missed. The worst are its only two of transition metals: Ti(NMe2)4 with NH3 is ten million times too slow, for no known reason, and Fe(CO)4 with H2, which changes spin, 20,000 times too fast. Its 20 activation energies are off by 7 kJ/mol (42%), which missed. In that order CCSD(T), which lacks that Ti case, is off by 6%, 16%, elevenfold, eightfold and 21%. Four more cases have no calculated rate. Nearly all the rates are of silanes and germanes, and none is of Mo, W, Ru, Rh or Ir, nor of an exchange between centres, a silylation, an addition to an oxo or a transfer of O.", "In 47 random cases with a rate, most of them small, a separate search from other random starts gave one over ten times higher in 1 (2%), by 300,000 times, and over ten times lower in 2.", "DFT refines only the potential's lowest saddle for a stage, unless that fails. "], "molecules": {"MoO2I2": {"spin": "singlet", "reacting_bonds": ["Mo–I 2.57 Å, order 1.12"], "charges_e": ["Mo +0.75"], "dipole_D": 1.74, "symmetry_number": 2}, "SiH(CH3)3": {"spin": "singlet", "reacting_bonds": ["Si–H 1.49 Å, order 0.94"], "charges_e": ["Si +0.36"], "dipole_D": 0.64, "symmetry_number": 3}, "MoH(O)2I": {"spin": "singlet", "reacting_bonds": ["Mo–H 1.70 Å, order 0.93"], "charges_e": ["Mo +0.79"], "dipole_D": 1.96, "symmetry_number": 1}, "SiI(CH3)3": {"spin": "singlet", "reacting_bonds": ["Si–I 2.45 Å, order 1.06"], "charges_e": ["Si +0.35"], "dipole_D": 2.63, "symmetry_number": 3}}, "reaction_enthalpy_at_298_K_kJ_mol": {"ωB97M-V": 23.7, "PW6B95-D3(BJ)": 39.4, "PBE0-D3(BJ)": 35.0, "r²SCAN-D4": 43.0, "CCSD(T)": 39.6, "range": "19.3 kJ/mol, 53% of their mean size", "signs": "agree"}, "of_which_zero_point_kJ_mol": -1.9, "reaction_entropy_at_298_K_J_mol_K": 9.8, "ωB97M-V_reaction_free_energy_at_1_bar_kJ_mol": {"100 °C": 19.8, "200 °C": 18.4, "300 °C": 16.9, "400 °C": 15.3}, "paths": [{"whole_spin": "singlet", "tries": 128, "path": "The lowest found. A lower one may exist.", "stages": [{"saddle_between": "the reactants' complex and the products' complex, by descents on the potential, whose saddle is like this one", "imaginary_mode_cm-1": "154i", "enthalpy_over_the_free_reactants_at_298_K_kJ_mol": {"ωB97M-V": 78.8, "PW6B95-D3(BJ)": 74.9, "PBE0-D3(BJ)": 69.3, "r²SCAN-D4": 83.1, "range": "13.8 kJ/mol, 18% of their mean size", "signs": "agree"}, "of_which_zero_point_kJ_mol": 2.5, "entropy_at_298_K_J_mol_K": -172.4, "parting": ["Mo–I 2.77 Å, order 0.78", "Si–H 1.74 Å, order 0.33"], "forming": ["Mo–H 1.75 Å, order 0.53", "Si–I 2.84 Å, order 0.49"], "other_bonds_between_the_two": ["Mo–Si 3.31 Å, order 0.16"], "charge_on_the_first_reactants_atoms_e": -0.16, "structure_Å": "Mo 0.00 0.00 0.00; I -0.46 2.58 0.24; I -2.74 -0.13 -0.39; O 1.08 -0.13 -1.26; O 0.71 -0.44 1.44; C -3.39 -3.29 -1.12; H -3.38 -4.32 -1.52; H -4.06 -2.68 -1.74; H -3.80 -3.33 -0.10; Si -1.64 -2.65 -1.13; H -0.55 -1.64 -0.23; C -0.63 -3.96 -0.26; H -0.85 -3.97 0.82; H -0.89 -4.95 -0.67; H 0.45 -3.78 -0.39; C -1.05 -2.24 -2.84; H -1.10 -3.18 -3.43; H -0.01 -1.89 -2.84; H -1.68 -1.49 -3.33"}], "lowest_complexes_found": [{"what": "the products' complex", "enthalpy_over_the_free_reactants_at_298_K_kJ_mol": {"ωB97M-V": 4.9, "PW6B95-D3(BJ)": 13.8, "PBE0-D3(BJ)": 8.8, "r²SCAN-D4": 27.1, "range": "22.2 kJ/mol, 163% of their mean size", "signs": "agree"}, "entropy_at_298_K_J_mol_K": -147.7, "parting": ["Mo–I 2.96 Å, order 0.48", "Si–H 3.51 Å, order 0.00"], "forming": ["Mo–H 1.69 Å, order 0.91", "Si–I 2.50 Å, order 0.91"], "charge_on_the_first_reactants_atoms_e": -0.13}]}], "rates": {"°C": [100, 200, 300, 400], "log10_rate_constant_cm3_per_molecule_and_s": {"ωB97M-V": [-26.5, -24.1, -22.5, -21.4], "PW6B95-D3(BJ)": [-26.0, -23.7, -22.2, -21.1], "PBE0-D3(BJ)": [-25.2, -23.1, -21.7, -20.6], "r²SCAN-D4": [-27.2, -24.6, -22.9, -21.7], "range": [2.0, 1.5, 1.2, 1.1]}, "ωB97M-V_log10_chance_per_collision": [-17.0, -14.6, -13.1, -12.0], "ωB97M-V_limited_at_300_°C_by": "a saddle", "ωB97M-V_tunnelling_factor_at_the_highest_saddle": [1.0, 1.0, 1.0, 1.0]}, "run_times": ["search over shapes, conformers and spins, with the learned potential OrbMol-v2, 4 runs (5 to 14 atoms): 14 to 27 s each on 4 vCPUs (AMD EPYC, Intel Xeon).", "ωB97X-D3(BJ) relaxations and vibrations, and single points in four functionals, in PySCF, 3 runs (5 to 14 atoms): 144 to 438 s each on 8 vCPUs (AMD EPYC).", "ωB97X-D3(BJ) relaxations and vibrations, and single points in four functionals, in PySCF (14 atoms): 213 s on 4 vCPUs (AMD EPYC).", "search for a reaction's path, with the learned potential OrbMol-v2, 2 runs (19 atoms): 602 to 644 s each on 16 vCPUs (AMD EPYC).", "ωB97X-D3(BJ) saddle search and vibrations, and single points in four functionals, in PySCF (19 atoms): 1,616 s on 16 vCPUs (AMD EPYC).", "ωB97X-D3(BJ) relaxation of a complex, its vibrations, and single points in four functionals, in PySCF (19 atoms): 2,157 s on 16 vCPUs (Intel Xeon).", "CCSD(T) in a triple-zeta basis, and MP2 in that and a quadruple-zeta one, in PySCF, 3 runs (5 to 14 atoms): 176 to 1,362 s each on 8 vCPUs (AMD EPYC, Intel Xeon).", "CCSD(T) in a triple-zeta basis, and MP2 in that and a quadruple-zeta one, in PySCF (14 atoms): 568 s on 16 vCPUs (AMD EPYC)."]}